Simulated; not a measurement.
{"subject": "a clean grain boundary", "material": "RuAl (CsCl type)", "boundary": "Σ11 (441)/(-2-25)[1-10] asymmetric tilt boundary", "method": "Plane-wave PAW DFT in our DFT code, at 0 K, without vibrations or spin–orbit coupling. The cell is a periodic bicrystal of 96 atoms, with two equivalent boundaries about 13 Å apart. r²SCAN relaxed its atoms (to 0.01 eV/Å, from a shaken start in place of the program's test for saddles) and its third vector, with the other two held at r²SCAN's bulk lattice. The boundary's energy is the bicrystal's excess over the perfect crystal, on the same k-points in the plane. The work of separation is the energy to part one boundary into two faces in the same repeat, so it has no plastic work and no larger reconstruction. The faces are as the cut leaves them, and may keep part of the boundary. r²SCAN relaxed the faces on a coarser mesh, and their energy is on the bicrystal's. The values in PBEsol and RPBE are single points on r²SCAN's structures, scaled evenly to each method's own bulk volume. The bicrystal's mesh has 66 k-points, a Gaussian smearing of 0.15 eV is extrapolated to none, and the smooth cutoff's middle is 450 eV in r²SCAN, 450 eV in PBEsol and 450 eV in RPBE. The search for lower electronic states was on for these energies.", "search": "Potentials only proposed the structures. 1,573 trials, many with annealing, varied the grains' slide and the boundary's number of atoms, in repeats of up to 2 coincidence cells, at the crystal's own composition. Most ran on the learned potential NEP89, and the learned potential PET-MAD ranked the best. The first two searches, which were independent, ended on the same energy. r²SCAN relaxed 5 candidates, and this is the lowest that ended soundly, or the simplest within 0.003 J/m² plus 0.7% of it. The cut is the weakest that the potential found among 69 flat and wavy ones.", "lab_check": "Our energies of conducting compounds' boundaries have no lab check, as we found no usable measurement.", "our_tests": "These are of samples from all our crystals. Of 62 boundaries searched again, about three times as long and from other seeds, 4 fell by 3 to 5% in energy and no other by over 1%. In 30, grains 1.7 times as thick changed the energy by 1.3% on average (at most 6.5%), and the excess volume by 0.03 Å (10% of its mean). Relaxing 13 again, with no symmetry and the program's own tolerances and test for saddles, left 12 within 0.5%, while one grain of the other transformed. On six, VASP's r²SCAN was within 3% of our DFT code's in the work of separation, and in the energy within 4%, or 0.003 J/m² for a twin of 0.02.", "doubts": ["Its work of separation is an upper bound, as a larger repeat or a further search may find a weaker cut."], "geometry": {"disorientation_deg": 50.5, "lower_grain's_directions": {"x": "[1-10]", "y": "[11-8]"}, "r²SCAN_lattice_constants_A": [2.983, 2.983, 2.983], "in_series": ["the misorientation of the (113) twin, on other planes through [1-10], at 54.7° (the plane's inclination to (113))"]}, "boundary_energy_J_m2": {"r²SCAN": 1.722, "PBEsol": 1.751, "RPBE": 1.559}, "work_of_separation_J_m2": {"r²SCAN": 3.74, "PBEsol": 3.97, "RPBE": 3.14}, "agreement": "The methods agree on the sign of the boundary's energy, and span 11% of r²SCAN's value. The methods agree on the sign of the work of separation, and span 22% of r²SCAN's value.", "r²SCAN_form": {"about": "A bond joins unlike atoms within 3.23 Å, so any between like atoms go uncounted. An atom is disturbed if its nearest shells, of twelve or more atoms, lie, as a root mean square, over a tenth of the shortest bond from their places in either grain. A hole's radius is the distance from its middle to the nearest nucleus. Counts are for one boundary.", "excess_volume_A3_per_A2": 0.26, "repeat_in_coincidence_cells": 1, "repeat's_area_A2": 51.1, "the_boundary's_plane_is": "no mirror or glide plane", "disturbed_atoms_per_nm2": 35.2, "net_bonds_missing_per_nm2": 13.7, "bonds_cut_in_separation_per_nm2": 23.5, "shortest_distances_A": {"bicrystal": {"Al–Al": 2.45, "Al–Ru": 2.32, "Ru–Ru": 2.67}, "bulk": {"Al–Al": 2.98, "Al–Ru": 2.58, "Ru–Ru": 2.98}}, "roomiest_hole's_radius_A": {"bicrystal": 2.13, "bulk": 1.67}}, "r²SCAN_sites": {"about": "The 12 most disturbed of the boundary's unlike sites, and then the bulk's.", "columns": ["element", "height_over_the_boundary_A", "in_each_repeat", "bonds", "shortest_bond_A", "mean_bond_A", "voronoi_volume_A3"], "rows": [["Al", 0.66, 1, 7, 2.41, 2.63, 14.4], ["Ru", 0.21, 1, 8, 2.47, 2.64, 14.1], ["Ru", -0.52, 1, 9, 2.67, 2.77, 15.5], ["Al", -1.41, 1, 7, 2.35, 2.55, 13.5], ["Ru", -1.02, 1, 8, 2.64, 2.82, 16.5], ["Al", -0.62, 1, 7, 2.32, 2.47, 12.2], ["Al", -1.02, 1, 7, 2.42, 2.61, 13.0], ["Al", 1.24, 1, 7, 2.42, 2.6, 13.3], ["Al", -1.89, 1, 7, 2.49, 2.65, 13.9], ["Ru", 0.89, 1, 6, 2.35, 2.49, 13.6], ["Ru", 1.42, 1, 7, 2.32, 2.62, 13.6], ["Ru", -0.36, 1, 6, 2.54, 2.63, 14.2], ["Ru", "bulk", null, 8, 2.58, 2.58, 13.3], ["Al", "bulk", null, 8, 2.58, 2.58, 13.3]]}, "r²SCAN_other_forms": [{"repeat_in_coincidence_cells": 1, "boundary_energy_J_m2": 1.761, "excess_volume_A3_per_A2": 0.33}, {"repeat_in_coincidence_cells": 1, "boundary_energy_J_m2": 1.768, "excess_volume_A3_per_A2": 0.28}], "r²SCAN_structure": {"about": "The relaxed bicrystal, in Cartesian Å. One boundary lies at z = 12.73, and the other at about 0.", "cell": [[4.219, 0.0, 0.0], [2.109, 12.117, 0.0], [0.0, 1.384, 25.45]], "atoms": ["Ru 4.22 10.57 0.11", "Ru 4.22 7.96 0.69", "Ru 4.22 5.12 0.84", "Al 2.11 9.52 0.94", "Al 2.11 6.71 1.34", "Ru 4.22 2.20 1.35", "Al 2.11 3.74 1.73", "Al 2.11 0.71 2.21", "Ru 2.11 11.45 2.31", "Al 4.22 9.93 2.69", "Ru 2.11 8.43 3.05", "Al 4.22 6.95 3.10", "Ru 2.11 5.50 3.44", "Al 4.22 4.00 3.54", "Ru 2.11 2.56 3.88", "Al 4.22 1.12 4.12", "Ru 4.22 11.76 4.46", "Al 2.11 10.33 4.73", "Ru 4.22 8.81 4.97", "Al 2.11 7.33 5.33", "Ru 4.22 5.86 5.43", "Al 2.11 4.40 5.76", "Ru 4.22 2.92 5.93", "Al 2.11 1.48 6.26", "Ru 2.11 12.12 6.52", "Al 4.22 10.64 6.79", "Ru 2.11 9.20 7.12", "Al 4.22 7.72 7.28", "Ru 2.11 6.26 7.62", "Al 4.22 4.78 7.72", "Ru 2.11 3.31 8.07", "Al 4.22 1.79 8.31", "Ru 4.22 12.47 8.59", "Al 2.11 11.00 8.93", "Ru 4.22 9.55 9.17", "Al 2.11 8.12 9.51", "Ru 4.22 6.62 9.61", "Al 2.11 5.17 9.95", "Ru 4.22 3.69 10.00", "Al 2.11 2.18 10.35", "Ru 4.22 0.67 10.74", "Al 4.22 11.41 10.84", "Al 4.22 8.37 11.31", "Ru 2.11 9.92 11.70", "Al 4.22 5.41 11.71", "Al 4.22 2.60 12.10", "Ru 2.11 7.00 12.21", "Ru 2.11 4.15 12.36", "Ru 2.11 1.55 12.93", "Al 4.22 11.23 13.39", "Ru 4.22 8.83 13.61", "Al 4.22 6.37 13.96", "Ru 4.22 3.71 14.14", "Al 4.22 0.97 14.33", "Ru 2.11 10.49 14.54", "Al 2.11 7.98 14.80", "Ru 2.11 5.39 14.93", "Al 2.11 2.83 15.31", "Ru 4.22 12.41 15.61", "Al 4.22 9.88 15.95", "Ru 4.22 7.33 16.18", "Al 4.22 4.77 16.43", "Ru 4.22 2.16 16.62", "Al 2.11 11.69 16.91", "Ru 2.11 9.12 17.18", "Al 2.11 6.54 17.40", "Ru 2.11 3.99 17.64", "Al 2.11 1.42 17.94", "Ru 4.22 10.99 18.24", "Al 4.22 8.43 18.52", "Ru 4.22 5.85 18.74", "Al 4.22 3.27 18.97", "Ru 2.11 12.81 19.25", "Al 2.11 10.23 19.53", "Ru 2.11 7.65 19.76", "Al 2.11 5.07 19.98", "Ru 2.11 2.51 20.26", "Al 4.22 12.08 20.56", "Ru 4.22 9.51 20.85", "Al 4.22 6.96 21.10", "Ru 4.22 4.38 21.31", "Al 4.22 1.81 21.59", "Ru 2.11 11.34 21.88", "Al 2.11 8.73 22.07", "Ru 2.11 6.17 22.32", "Al 2.11 3.62 22.55", "Ru 4.22 13.21 22.89", "Al 4.22 10.68 23.19", "Ru 4.22 8.11 23.57", "Al 4.22 5.52 23.69", "Ru 4.22 3.01 23.95", "Al 2.11 12.53 24.17", "Ru 2.11 9.79 24.35", "Al 2.11 7.13 24.54", "Ru 2.11 4.67 24.88", "Al 2.11 2.27 25.11"]}, "notes_on_the_results": {"doubts": ["In r²SCAN and RPBE the cleaved cell is spin-polarised."]}, "run_times": ["search for the boundary's low forms, on the learned potential NEP89 (in LAMMPS) and the learned potential PET-MAD, 2 runs: 1,044 to 1,086 s each on 16 vCPUs (AMD EPYC).", "r²SCAN relaxation of the bulk, in our DFT code (2 atoms): 21 s on 16 vCPUs (AMD EPYC).", "r²SCAN relaxation of one form of the boundary, with single points of it and of the perfect crystal, in our DFT code, 4 runs (96 to 98 atoms): 161 to 313 s each on 16 vCPUs (AMD EPYC).", "r²SCAN relaxation of one form of the boundary, with single points of it and of the perfect crystal, in our DFT code (188 atoms): 398 s on 32 vCPUs (AMD EPYC).", "r²SCAN single points of the bicrystal and the perfect crystal, in our DFT code, 3 runs (96 to 98 atoms): 1,397 to 2,322 s each on 16 vCPUs (AMD EPYC).", "search for the weakest cut, on the learned potential PET-MAD (96 atoms): 63 s on 16 vCPUs (Intel Xeon).", "r²SCAN relaxation and single point of the cleaved cell, in our DFT code (96 atoms): 2,255 s on 32 vCPUs (AMD EPYC).", "PBEsol relaxation of the bulk, in our DFT code (2 atoms): 11 s on 16 vCPUs (AMD EPYC).", "PBEsol single points of the bicrystal and the perfect crystal, in our DFT code (96 atoms): 691 s on 16 vCPUs (AMD EPYC).", "PBEsol single point of the cleaved cell, in our DFT code (96 atoms): 337 s on 32 vCPUs (AMD EPYC).", "RPBE relaxation of the bulk, in our DFT code (2 atoms): 16 s on 16 vCPUs (AMD EPYC).", "RPBE single points of the bicrystal and the perfect crystal, in our DFT code (96 atoms): 518 s on 16 vCPUs (AMD EPYC).", "RPBE single point of the cleaved cell, in our DFT code (96 atoms): 360 s on 32 vCPUs (AMD EPYC)."]}